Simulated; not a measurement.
{"property": "binding of a point defect to a dislocation", "host": "Ru", "host_structure": "hcp", "dislocation": "basal ⟨a⟩ edge dislocation", "burgers_vector": "1/3⟨11-20⟩, 2.69 Å long", "line": "⟨1-100⟩", "glide_plane": "(0001)", "defect": "In in place of Ru", "series": ["Substitutes for Ru, and its vacancy, at the basal ⟨a⟩ edge dislocation in Ru, by defect", "In in place of Ru at the dislocations of Ru, by dislocation", "Substitutional In at the basal ⟨a⟩ edge dislocation in hcp elements, by host"], "definition": "The defect's energy in the perfect crystal less that at its best place found at the core, each over the same cell without it, so that a positive value means attraction. The defect is defined by the atoms added and removed, and may take any shape.", "cell": "A periodic cell of 744 atoms, 9.3 Å long along the line, has two straight dislocations of opposite sign. Each lies 23 Å from the nearest other, and the cell was strained to cancel its mean normal stresses across the line, which leaves shear stresses of up to 1.7 GPa. Like dislocations repeat every 42 Å on a glide plane, which makes a split or spread core narrower than a lone one. One dislocation takes the defect.", "method": "Plane-wave PAW DFT in our DFT code, at 0 K, with no vibrations or spin–orbit coupling. Every run has a cutoff of 330 eV (the middle of its fade, and below the program's default for many elements), with our DFT code's larger frozen core for Ru, and Gaussian smearing of 0.25 eV. PBEsol relaxed the structures, at its own lattice. The values in r²SCAN and RPBE are single points on those, scaled to each one's own volume. Each supercell's energy follows our DFT code's search for lower electronic states, magnetic ones included. The reference is a perfect supercell of 256 atoms with the same length along the line. Forces are under 0.02 eV/Å, with the atoms over 11 Å across the line from the defect held, on a 1×1×2 k-mesh that is shifted by a quarter step. Half-shifted meshes of 2×2×6 and 3×3×7 in the two cells, run from the same moments with no new search, change PBEsol's binding by +0.01 eV, which is added to each method's value. They also decide between places within 0.08 eV.", "search": "At the core the learned potential PET-MAD made 47 relaxations, from unlike sites and from random leaps. DFT relaxed 6 structures: the lowest of those and some sites picked for their strain or bonding. The perfect crystal was searched likewise, with 1 in DFT.", "known_errors": "This kind of calculation narrowly missed its check against measurements. r²SCAN gave 9 of 13 bindings within a factor of 1.5 (median error 18%), while H in Al, N in Fe, O in Ta and Ag in Al were 36 to 70% too weak. Differences between like cases had 13 of 16 signs right, but a median error of 53%, where 50% was allowed. That covers only the hosts Al, Fe, Ni, Cu, Ag, Ta and W. In a test with embedded-atom potentials, this cell bound a vacancy 35% more strongly in Mg and 9% more strongly in Zr than a cell over twice as wide. In 5 DFT repeats, a line at least half as long again changed the binding by 0.015 eV (3%) on average. In 11 random cases, a search twice as wide and from another seed changed none by over 0.03 eV (3%). On nine bindings in Al, Cu, Mo and W, eight of them in smaller cells, r²SCAN in VASP differed by 0.012 eV (2%) on average, and by at most 0.035 eV (9%). On 27 in Al, Nb and Ta it differed by 0.029 eV (4%) on average, and most for Fe, whose moments differed too: by 0.12 eV (14%) in Ta, and by 0.23 eV in Nb, where our DFT code found no binding. In 58 tests of r²SCAN, PBEsol and RPBE on small cells, these settings gave forces within 0.5% of those at 600 eV with the default cores.", "binding_energy_eV": {"PBEsol": 2.04, "r²SCAN": 2.09, "RPBE": 1.98}, "agreement": "All find attraction. They span 0.11 eV, or 5% of their mean size.", "by_place": {"about": "PBEsol's binding at each unlike place that it relaxed, on the relaxations' mesh, plus the finer meshes' change of the best place's binding. So the other rows can be 0.1 eV off.", "columns": ["x from the core's middle (Å)", "y", "the clean site's volume (% over the crystal's)", "nearest atoms", "binding (eV)"], "rows": [[0.3, 1.8, 8.9, "10 Ru at 2.59–3.03 Å", 2.04], [-1.2, 1.8, 11.2, "11 Ru at 2.60–3.20 Å", 1.92], [3.2, 1.8, 12.0, "13 Ru at 2.63–3.22 Å", 1.51], [-3.5, -0.3, -2.5, "12 Ru at 2.58–3.20 Å", 0.52], [8.3, -10.9, -0.2, "12 Ru at 2.70–2.75 Å", 0.0, "between the dislocations"], [-2.3, -2.5, -5.0, "12 Ru at 2.58–2.85 Å", -0.44]]}, "structures_in_PBEsol": {"about": "Of the main states. Atoms are given in Å from the guest, with z along the line, and at the core y normal to (0001). The crystal's nearest neighbours are 2.66 Å apart. A Löwdin charge depends on its basis, and suits only a comparison of the two places.", "clean_core": {"atoms_unlike_the_crystal's_by_common_neighbour_analysis_in_4.66_ang_of_line": {"fcc": 4, "other": 10}}, "at_the_core": {"ang_from_the_core's_middle": 1.8, "side": "away from the extra half-plane (stretched)", "clean_site's_Voronoi_volume_percent_over_the_crystal's": 8.9, "nearest_atoms": "10 Ru at 2.59–3.03 Å", "ang_off_its_site": 0.2, "host_atoms_that_moved_over_0.3_bonds": 0, "Lowdin_charge_e": -0.68, "moment_added_to_the_cell_muB": 0.0, "atoms": ["In 0.00 0.00 0.00", "Ru -0.04 -2.34 -1.11", "Ru 0.01 2.09 1.58", "Ru -1.56 2.10 -0.85", "Ru 1.59 2.11 -0.84", "Ru 1.20 -2.30 1.28", "Ru -1.26 -2.31 1.29", "Ru 1.86 -0.04 2.32", "Ru -1.86 -0.06 2.34", "Ru 1.84 -0.02 -2.41", "Ru -1.85 -0.05 -2.41", "Ru -3.25 0.03 -0.08", "Ru 3.27 0.03 -0.08", "Ru 2.43 -2.22 -1.02", "Ru -2.49 -2.24 -1.01", "Ru 0.01 2.00 -3.10", "Ru -2.93 2.11 1.48", "Ru 2.96 2.13 1.47"]}, "in_the_perfect_crystal": {"nearest_atoms": "12 Ru at 2.71–2.75 Å", "ang_off_its_site": 0.0, "host_atoms_that_moved_over_0.3_bonds": 0, "Lowdin_charge_e": -0.66, "moment_added_to_the_cell_muB": 0.0, "atoms": ["In 0.00 0.00 0.00", "Ru 0.00 2.20 1.58", "Ru 0.00 -2.20 1.58", "Ru 1.37 -2.20 -0.80", "Ru 1.37 2.20 -0.80", "Ru -1.38 2.20 -0.80", "Ru -1.38 -2.20 -0.80", "Ru 1.37 0.00 -2.38", "Ru -1.37 0.00 -2.38", "Ru -1.38 0.00 2.38", "Ru 1.38 0.00 2.38", "Ru 2.75 0.00 0.00", "Ru -2.75 0.00 0.00", "Ru 2.69 2.13 1.55", "Ru 2.69 -2.13 1.55", "Ru -2.69 -2.13 1.55", "Ru -2.69 2.13 1.55", "Ru 0.00 2.13 -3.11", "Ru 0.00 -2.13 -3.11"]}}, "run_times": ["PBEsol relaxation of the host alone in the dipole's cell, with a search for lower electronic states, in our DFT code (744 atoms): 293 s on one H200.", "a search of a defect's sites and shapes, with the learned potential PET-MAD, 2 runs (256 to 744 atoms): 140 to 396 s each on 16 vCPUs (AMD EPYC).", "PBEsol relaxation of the defect in the dipole's cell, with a search for lower electronic states, in our DFT code, 6 runs (744 atoms): 212 to 232 s each on one H100.", "PBEsol single point of the host alone in the dipole's cell, on a finer mesh, in our DFT code, 2 runs (744 atoms): 91 to 172 s each on one H200.", "PBEsol single point of the defect in the dipole's cell, on a finer mesh, in our DFT code, which lacked memory, which ended unfinished: 980 s on 32 vCPUs (Intel Xeon).", "PBEsol single point of the defect in the dipole's cell, on a finer mesh, in our DFT code (744 atoms): 124 s on one H100.", "r²SCAN single point of the defect in the dipole's cell, with a search for lower electronic states, in our DFT code (744 atoms): 369 s on one H100.", "r²SCAN single point of the host alone in the dipole's cell, with a search for lower electronic states, in our DFT code (744 atoms): 313 s on one H200.", "RPBE single point of the defect in the dipole's cell, with a search for lower electronic states, in our DFT code (744 atoms): 208 s on one H100.", "RPBE single point of the host alone in the dipole's cell, with a search for lower electronic states, in our DFT code (744 atoms): 185 s on one H200.", "PBEsol relaxation of the host alone in the perfect supercell, with a search for lower electronic states, in our DFT code (256 atoms): 671 s on 16 vCPUs (AMD EPYC).", "PBEsol relaxation of the defect in the perfect supercell, with a search for lower electronic states, in our DFT code (256 atoms): 28 s on one H100.", "PBEsol single point of the host alone in the perfect supercell, on a finer mesh, in our DFT code (256 atoms): 28 s on one H200.", "PBEsol single point of the defect in the perfect supercell, on a finer mesh, in our DFT code (256 atoms): 29 s on one H100.", "r²SCAN single point of the defect in the perfect supercell, with a search for lower electronic states, in our DFT code (256 atoms): 38 s on one H100.", "r²SCAN single point of the host alone in the perfect supercell, with a search for lower electronic states, in our DFT code (256 atoms): 1,040 s on 16 vCPUs (AMD EPYC).", "RPBE single point of the defect in the perfect supercell, with a search for lower electronic states, in our DFT code (256 atoms): 23 s on one H100.", "RPBE single point of the host alone in the perfect supercell, with a search for lower electronic states, in our DFT code (256 atoms): 582 s on 16 vCPUs (AMD EPYC)."]}